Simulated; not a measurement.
{"material": "I-4 Cu₂ZnGeTe₄(001) on P4/nmm BaHfN₂(001)", "family": "junctions of semiconductors and insulators", "design": {"substrate": "BaHfN2", "film": "Cu2ZnGeTe4", "fit": 1}, "method": "One abrupt interface between two stoichiometric slabs in vacuum, at 0 K, with the film strained to the substrate. Indices are on the axes of each space group's standard setting. Each crystal was relaxed beforehand in r²SCAN+rVV10 in VASP. The learned potential PET-MAD ranked its faces and endings, and with D3 chose the arrangement, and but for magnetic metals and some other magnets set the film's thinning and inner displacements and each slab's far face, which DFT holds as they are. r²SCAN+rVV10 in our DFT code (PAW, 480 eV, dipole correction) relaxed up to 6 Å on each side of the interface, and the same atoms of each slab alone, for up to three pairs of endings. The values are those of the pair with the highest work of separation less the cost of its two cuts, which is the potential's less what the bare slabs gain in DFT. Band edges are those of the unstrained bulk crystals in HSE06, plus any spin–orbit shift from r²SCAN in VASP, lined up by the atoms' potentials in each slab's middle, and followed to the interface along any field there.", "check_against_measurements": {"summary": "The valence offsets were compared with published measurements on 103 pairs, whatever face was measured, and the conduction offsets on 40, many of them derived from measured gaps. They were 0.91 and 0.93 eV off (root mean square). Half of the valence offsets were within 0.38 eV, but 19 missed by over 1 eV, and the worst by 3.9 eV. Sorted afterwards, those with a face that is said to be made neutral by a partly filled plane, or with a warning of a field, did no better than predicting no change, and those with a gap of over 6 eV were about 1.2 eV off. The work and the dipole are unchecked. About a fifth of the library was added after this comparison: most of its magnets, ordered alloys and semimetals, every crystal of over 24 atoms, and those with Pr, Nd or a noble gas.", "properties": {"valence offset": {"bar": "missed, with a mean error in a change of 0.92 eV, against a bar of 0.35 and 1.76 for predicting no change", "least_change_taken_as_resolved": "0.95 eV"}, "conduction offset": {"bar": "missed, with a mean error in a change of 0.70 eV, against a bar of 0.35 and 1.42 for predicting no change", "least_change_taken_as_resolved": "0.95 eV"}}}, "warnings": ["Spin–orbit coupling may close or invert Cu₂ZnGeTe₄'s gap, which these edges don't allow for, so they may be out by a few tenths of an eV.", "Nothing tests how far the two crystals would react in time, or whether this interface could be grown. Other faces, endings or oxygen contents can give very different values."], "caution": "Some of these results are doubtful; see the notes after them.", "substrate": {"formula": "BaHfN2", "space_group": "P4/nmm", "lattice_lengths_A": [4.123, 4.123, 8.356], "face": "(001)", "cells_in_the_ending": 1, "outer_planes_before_relaxing": "BaN, Hf at 2.2 Å, N₂ at 2.9 Å", "on_the_relaxed_bare_face": "each element's outermost atom lies at a depth of 0.0 Å for Ba, 0.3 Å for N and 2.3 Å for Hf", "hse06_gap_eV": 2.14, "r2scan_rvv10_gap_without_spin_orbit_coupling_eV": 1.6, "spin_orbit_coupling_included": true, "bare_ionisation_energy_eV": 2.51, "bare_electron_affinity_eV": 0.37}, "film": {"formula": "Cu2ZnGeTe4", "space_group": "I-4", "lattice_lengths_A": [5.994, 5.994, 11.93], "face": "(001)", "cells_in_the_ending": 2, "outer_planes_before_relaxing": "CuGe, Te₄ at 1.5 Å, Cu₂Zn₂ at 3.0 Å", "on_the_relaxed_bare_face": "each element's outermost atom lies at a depth of 0.0 Å for Ge, 0.3 Å for Te, 1.0 Å for Cu and 1.9 Å for Zn", "note": "The lattice lengths are the unstrained crystal's, and the bare levels the strained film's.", "hse06_gap_eV": 0.39, "r2scan_rvv10_gap_without_spin_orbit_coupling_eV": 0.04, "spin_orbit_coupling_included": true, "bare_ionisation_energy_eV": 5.35, "bare_electron_affinity_eV": 4.96}, "fit": "2 cells of Cu₂ZnGeTe₄(001) on 4 of BaHfN₂(001), with [110] along [100], in 68.0 Å² and 160 atoms; the film is strained by −2.7% and −2.7% in the plane and +3.3% along its normal", "values": {"valence_offset_eV": 0.42, "conduction_offset_eV": -1.34, "work_of_separation_J_per_m2": 1.39, "shortest_distance_across_A": 1.87, "interface_dipole_eV": 3.25, "alignment": "straddling (type I), with the lower conduction edge in Cu₂ZnGeTe₄ and the higher valence edge in Cu₂ZnGeTe₄"}, "standard_errors": {}, "definitions": {"valence_offset_eV": "The film's valence edge less the substrate's.", "conduction_offset_eV": "The film's conduction edge less the substrate's.", "work_of_separation_J_per_m2": "The energy to part the interface into two relaxed slabs, with the film still strained.", "shortest_distance_across_A": "The shortest distance between an atom of the substrate and one of the film.", "interface_dipole_eV": "How far joining raises the film's levels against the substrate's, from where a common vacuum level puts them."}, "search": ["the learned potential PET-MAD, with D3's dispersion, relaxed 32 placings, and has a work of separation of 1.47 J/m² for this one", "BaHfN₂ ends, before relaxing and in one cell of its face, in BaN, Hf at 2.2 Å, N₂ at 2.9 Å", "Cu₂ZnGeTe₄(001) is made neutral by a partly filled outer plane, and ends, before relaxing and in 2 cells of its face, in CuGe, Te₄ at 1.5 Å, Cu₂Zn₂ at 3.0 Å"], "other_endings": [], "bonding": "shortest distance across 1.87 Å (Cu–N, the film's atom first); contacts within 1.17 times their covalent radii and 0.7 Å of both atoms' shortest: Cu–N 1.5 per nm² at 1.87 Å, Ge–N 1.5 per nm² at 1.87 Å, Te–Ba 11.8 per nm² at 3.46–3.78 Å", "structure": {"cell_A": [[8.246, 0.0, 0.0], [0.0, 8.246, 0.0], [0.0, 0.0, 61.44]], "symbols": "Ba N Hf N N Hf N Ba Ba N Hf N N Hf N Ba Ba N Hf N N Hf N Ba Ba N Hf N N Hf N Ba Ba N Hf N N Hf N Ba Ba N Hf N N Hf N Ba Ba N Hf N N Hf N Ba Ba N Hf N N Hf N Ba Ba N Hf N N Hf N Ba Ba N Hf N N Hf N Ba Ba N Hf N N Hf N Ba Ba N Hf N N Hf N Ba Cu Ge Te Te Te Te Cu Zn Cu Zn Te Te Te Te Cu Ge Cu Ge Te Te Te Te Cu Zn Cu Zn Te Te Te Te Cu Ge Cu Ge Te Te Te Te Cu Zn Cu Zn Te Te Te Te Cu Ge Cu Ge Te Te Te Te Cu Zn Cu Zn Te Te Te Te Cu Ge", "substrate_atoms": 96, "positions_from_the_learned_potential_A": [[0.0, 2.06, 6.89], [2.05, 8.24, 7.24], [2.06, 8.24, 9.2], [0.0, 8.24, 9.92], [2.06, 2.06, 9.92], [0.0, 2.06, 10.63], [0.0, 2.06, 12.61], [2.06, 0.0, 12.83], [0.0, 2.06, 15.36], [2.06, 0.0, 15.58], [2.06, 0.0, 17.56], [0.0, 0.0, 18.27], [2.06, 2.06, 18.27], [0.0, 2.06, 18.99], [0.0, 2.06, 20.97], [2.06, 0.0, 21.18], [0.0, 2.06, 23.72], [2.06, 0.0, 23.93], [2.07, 0.02, 25.92], [0.0, 0.03, 26.58], [2.08, 2.06, 26.67], [0.01, 2.07, 27.4], [0.06, 2.07, 29.35], [1.98, 7.96, 29.69], [0.0, 6.18, 6.89], [2.05, 4.12, 7.24], [2.06, 4.12, 9.2], [0.0, 4.12, 9.92], [2.06, 6.18, 9.92], [0.0, 6.18, 10.63], [0.0, 6.18, 12.61], [2.06, 4.12, 12.83], [0.0, 6.18, 15.36], [2.06, 4.12, 15.58], [2.06, 4.12, 17.56], [0.0, 4.12, 18.27], [2.06, 6.18, 18.27], [0.0, 6.18, 18.99], [0.0, 6.18, 20.97], [2.06, 4.12, 21.18], [0.0, 6.18, 23.72], [2.06, 4.12, 23.93], [2.07, 4.11, 25.92], [0.0, 4.1, 26.58], [2.06, 6.19, 26.59], [8.21, 6.19, 27.24], [8.18, 6.19, 29.17], [1.99, 4.44, 29.71], [4.13, 2.06, 6.89], [6.18, 8.24, 7.24], [6.18, 8.24, 9.2], [4.12, 8.24, 9.92], [6.19, 2.06, 9.92], [4.12, 2.06, 10.63], [4.12, 2.06, 12.61], [6.18, 0.0, 12.83], [4.12, 2.06, 15.36], [6.18, 0.0, 15.58], [6.18, 0.0, 17.56], [4.12, 0.0, 18.27], [6.18, 2.06, 18.27], [4.12, 2.06, 18.99], [4.12, 2.06, 20.97], [6.18, 0.0, 21.18], [4.12, 2.06, 23.72], [6.18, 0.0, 23.93], [6.18, 0.03, 25.91], [4.12, 0.05, 26.63], [6.17, 2.07, 26.7], [4.13, 2.07, 27.45], [4.17, 2.07, 29.48], [6.23, 8.12, 29.89], [4.13, 6.18, 6.89], [6.18, 4.12, 7.24], [6.18, 4.12, 9.2], [4.12, 4.12, 9.92], [6.19, 6.18, 9.92], [4.12, 6.18, 10.63], [4.12, 6.18, 12.61], [6.18, 4.12, 12.83], [4.12, 6.18, 15.36], [6.18, 4.12, 15.58], [6.18, 4.12, 17.56], [4.12, 4.12, 18.27], [6.18, 6.18, 18.27], [4.12, 6.18, 18.99], [4.12, 6.18, 20.97], [6.18, 4.12, 21.18], [4.12, 6.18, 23.72], [6.18, 4.12, 23.93], [6.18, 4.1, 25.91], [4.12, 4.08, 26.63], [6.18, 6.19, 26.49], [4.15, 6.19, 27.28], [4.17, 6.2, 29.2], [6.23, 4.23, 29.87], [4.16, 5.4, 53.37], [8.09, 4.5, 54.55], [2.78, 1.95, 54.25], [1.93, 6.23, 54.25], [6.21, 6.39, 54.47], [5.61, 2.16, 54.23], [2.16, 0.04, 52.69], [2.21, 3.98, 52.69], [6.32, 4.21, 52.76], [6.26, 0.12, 52.68], [4.35, 4.1, 51.07], [0.09, 4.19, 51.16], [0.13, 8.23, 51.16], [4.15, 0.04, 51.09], [4.21, 2.07, 49.56], [0.09, 2.08, 49.57], [0.09, 6.2, 49.56], [4.21, 6.2, 49.57], [2.1, 6.15, 48.01], [2.19, 2.13, 48.02], [6.22, 2.03, 48.01], [6.32, 6.25, 48.02], [2.15, 4.14, 46.48], [2.15, 0.02, 46.49], [6.27, 0.02, 46.48], [6.27, 4.14, 46.49], [4.26, 8.21, 44.95], [0.05, 0.07, 44.95], [0.13, 4.08, 44.95], [4.17, 4.19, 44.95], [4.21, 6.2, 43.4], [0.09, 6.2, 43.4], [0.09, 2.07, 43.4], [4.21, 2.08, 43.4], [2.1, 2.03, 41.85], [2.19, 6.25, 41.85], [6.22, 6.15, 41.85], [6.32, 2.13, 41.85], [2.15, 0.02, 40.32], [2.15, 4.14, 40.32], [6.27, 4.14, 40.32], [6.27, 0.02, 40.32], [4.26, 4.08, 38.79], [0.05, 4.19, 38.79], [0.13, 8.21, 38.79], [4.17, 0.07, 38.79], [4.21, 2.07, 37.23], [0.09, 2.08, 37.24], [0.09, 6.2, 37.23], [4.21, 6.2, 37.24], [2.09, 6.14, 35.72], [2.21, 2.14, 35.71], [6.21, 2.0, 35.71], [6.32, 6.25, 35.67], [2.16, 4.15, 34.16], [2.13, 0.02, 34.21], [6.31, 0.03, 34.1], [6.32, 4.08, 34.15], [4.21, 8.18, 32.65], [0.11, 8.19, 32.63], [0.15, 4.21, 32.63], [4.18, 4.24, 32.63], [0.46, 2.08, 31.2], [3.4, 2.07, 31.22]], "relaxed_positions_A": [[0.0, 2.06, 6.89], [2.05, 8.24, 7.24], [2.06, 8.24, 9.2], [0.0, 8.24, 9.92], [2.06, 2.06, 9.92], [0.0, 2.06, 10.63], [0.0, 2.06, 12.61], [2.06, 0.0, 12.83], [0.0, 2.06, 15.36], [2.06, 0.0, 15.58], [2.06, 0.0, 17.56], [0.0, 0.0, 18.27], [2.06, 2.06, 18.27], [0.0, 2.06, 18.99], [0.0, 2.06, 20.97], [2.06, 0.0, 21.18], [0.0, 2.06, 23.72], [2.06, 0.0, 23.93], [2.07, 0.01, 25.91], [0.0, 0.03, 26.58], [2.08, 2.06, 26.68], [0.0, 2.06, 27.37], [0.02, 2.06, 29.35], [1.97, 7.96, 29.67], [0.0, 6.18, 6.89], [2.05, 4.12, 7.24], [2.06, 4.12, 9.2], [0.0, 4.12, 9.92], [2.06, 6.18, 9.92], [0.0, 6.18, 10.63], [0.0, 6.18, 12.61], [2.06, 4.12, 12.83], [0.0, 6.18, 15.36], [2.06, 4.12, 15.58], [2.06, 4.12, 17.56], [0.0, 4.12, 18.27], [2.06, 6.18, 18.27], [0.0, 6.18, 18.99], [0.0, 6.18, 20.97], [2.06, 4.12, 21.18], [0.0, 6.18, 23.72], [2.06, 4.12, 23.93], [2.07, 4.11, 25.91], [0.0, 4.09, 26.58], [2.06, 6.18, 26.58], [8.22, 6.18, 27.24], [8.2, 6.18, 29.17], [1.98, 4.41, 29.65], [4.13, 2.06, 6.89], [6.18, 8.24, 7.24], [6.18, 8.24, 9.2], [4.12, 8.24, 9.92], [6.19, 2.06, 9.92], [4.12, 2.06, 10.63], [4.12, 2.06, 12.61], [6.18, 0.0, 12.83], [4.12, 2.06, 15.36], [6.18, 0.0, 15.58], [6.18, 0.0, 17.56], [4.12, 0.0, 18.27], [6.18, 2.06, 18.27], [4.12, 2.06, 18.99], [4.12, 2.06, 20.97], [6.18, 0.0, 21.18], [4.12, 2.06, 23.72], [6.18, 0.0, 23.93], [6.18, 0.02, 25.91], [4.12, 0.05, 26.63], [6.17, 2.06, 26.68], [4.13, 2.06, 27.42], [4.2, 2.06, 29.47], [6.2, 8.09, 29.8], [4.13, 6.18, 6.89], [6.18, 4.12, 7.24], [6.18, 4.12, 9.2], [4.12, 4.12, 9.92], [6.19, 6.18, 9.92], [4.12, 6.18, 10.63], [4.12, 6.18, 12.61], [6.18, 4.12, 12.83], [4.12, 6.18, 15.36], [6.18, 4.12, 15.58], [6.18, 4.12, 17.56], [4.12, 4.12, 18.27], [6.18, 6.18, 18.27], [4.12, 6.18, 18.99], [4.12, 6.18, 20.97], [6.18, 4.12, 21.18], [4.12, 6.18, 23.72], [6.18, 4.12, 23.93], [6.18, 4.1, 25.91], [4.12, 4.08, 26.63], [6.18, 6.18, 26.5], [4.14, 6.19, 27.27], [4.15, 6.19, 29.2], [6.21, 4.28, 29.82], [4.16, 5.41, 53.39], [8.1, 4.51, 54.58], [2.78, 1.97, 54.28], [1.94, 6.24, 54.28], [6.21, 6.4, 54.5], [5.62, 2.18, 54.26], [2.16, 0.06, 52.71], [2.22, 3.99, 52.71], [6.32, 4.22, 52.79], [6.26, 0.14, 52.71], [4.35, 4.11, 51.1], [0.1, 4.21, 51.18], [0.13, 8.24, 51.19], [4.15, 0.05, 51.12], [4.21, 2.09, 49.59], [0.09, 2.09, 49.59], [0.09, 6.21, 49.59], [4.21, 6.21, 49.59], [2.1, 6.17, 48.04], [2.2, 2.14, 48.04], [6.23, 2.04, 48.04], [6.32, 6.26, 48.04], [2.15, 4.15, 46.51], [2.15, 0.03, 46.51], [6.28, 0.03, 46.51], [6.28, 4.16, 46.51], [4.26, 8.22, 44.98], [0.05, 0.08, 44.98], [0.14, 4.1, 44.98], [4.17, 4.2, 44.98], [4.21, 6.21, 43.43], [0.09, 6.21, 43.43], [0.09, 2.09, 43.43], [4.21, 2.09, 43.43], [2.1, 2.04, 41.88], [2.2, 6.26, 41.88], [6.23, 6.17, 41.88], [6.32, 2.14, 41.88], [2.15, 0.03, 40.34], [2.15, 4.16, 40.35], [6.28, 4.15, 40.34], [6.28, 0.03, 40.35], [4.26, 4.1, 38.82], [0.05, 4.2, 38.82], [0.14, 8.22, 38.82], [4.17, 0.08, 38.82], [4.21, 2.09, 37.26], [0.09, 2.09, 37.27], [0.09, 6.21, 37.26], [4.21, 6.21, 37.27], [2.09, 6.16, 35.74], [2.23, 2.15, 35.73], [6.2, 2.01, 35.74], [6.33, 6.24, 35.7], [2.17, 4.16, 34.21], [2.17, 0.03, 34.2], [6.34, 0.04, 34.17], [6.31, 4.07, 34.15], [4.27, 8.16, 32.66], [0.1, 8.22, 32.67], [0.17, 4.15, 32.68], [4.18, 4.27, 32.64], [0.32, 2.07, 31.19], [3.49, 2.06, 31.21]], "largest_force_eV_per_A": 0.02}, "notes_on_the_results": {"known_limit": "Our DFT code often warns that a k-mesh, which is shifted off Γ, lacks the crystal's symmetry. For 107 bulk crystals with that warning, the HSE06 gaps were within 0.1 eV of VASP's. Its effect on the slabs is untested. ", "warnings": ["The slab of Cu₂ZnGeTe₄ carries a field, by which its levels are put 0.12 eV higher at the interface than in its middle. The values are less sure for that.", "Cu₂ZnGeTe₄'s bare levels, and so the dipole, are those of its partly filled plane, and may be far from a real surface's. So may the line-up, where the crystals hardly bond.", "The joined cell has next to no gap in r²SCAN, so the offsets depend on how the states there are filled.", "Alone, the slab of Cu₂ZnGeTe₄ has rearranged, moving an atom of Cu by 2.2 Å. Its bare levels are that slab's, and the work is measured against it."]}, "run_times": ["structure search with the learned potential PET-MAD and D3 (160 atoms): 193 s on 16 vCPUs (Intel Xeon).", "r²SCAN+rVV10 potentials and edges of a bulk crystal in our DFT code, 2 runs (8 atoms): 6 to 10 s each on 16 vCPUs (AMD EPYC).", "HSE06 band edges of a bulk crystal in our DFT code, 2 runs (8 atoms): 8 to 16 s each on 16 vCPUs (AMD EPYC, Intel Xeon).", "r²SCAN+rVV10 relaxation of a slab in our DFT code, 3 runs (64 to 160 atoms): 88 to 1,793 s each on 16 vCPUs (AMD EPYC, Intel Xeon).", "r²SCAN+rVV10 single point of a slab in our DFT code (160 atoms): 696 s on 60 vCPUs (Intel Xeon).", "r²SCAN+rVV10 single point of a slab in our DFT code, 2 runs (64 to 96 atoms): 114 to 179 s each on 16 vCPUs (Intel Xeon)."]}